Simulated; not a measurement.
{"formula": "Ba2TaSe2S2", "space_group": "I4/mmm", "property": "orbital make-up of the electronic states", "method": {"name": "r²SCAN+rVV10, with Löwdin's projections of the states", "program": "our DFT code", "known_error": "In our tests on 61 crystals, our DFT code and VASP agreed within 0.05 eV on a centre and 1 point on a share nine times in ten, but another choice of orbitals often changes a share by 10 to 60% of itself, and typically moves a centre by 0.1 eV, or by 0.3 for an early metal's d and 0.7 for a metal's p."}, "notes": ["Our DFT code projects the states on free atoms' orbitals, made orthogonal by Löwdin's method, and our own script averages over energy, so counts and shares are approximate.", "A shell's centre is the mean energy of the middle 80% of its filled states, over all its element's atoms, and its marks are the means around their 10% and 90% points. Its count includes its share of the bonds, so a formally empty shell has one too.", "Energies are from the Fermi level, and states are counted down to −17 eV. A shell may have gaps between its marks, so its centre is a mean and needn't be a level. Weight in a distant band can pull a mark far out, and the centre too.", "Densities of states are of both spins, and are converged to about 5%, except beside narrow peaks and in dips. Those at the Fermi level are averaged over about 0.1 eV, so beside a steep edge they take in its tail.", "The rest of the states lies in shells that aren't named, such as most elements' outer s, or in no orbital, as between the atoms. Most metals' empty p shells aren't projected on, so their neighbours' counts and shares take in part of that weight.", "The empty d shell of Ba is projected on for the shares, and not for the counts.", "The d shell of Ba is wide enough to take in part of the neighbours' states, so its weight at the Fermi level can be too high.", "These states are calculated without spin–orbit coupling, which would split Ba 5p, Se 4p and Ta 5d.", "The remaining notes are on the crystal's structure and ground state.", "r²SCAN+rVV10 can give a metal moments that are too large, or that the real one lacks, and can choose the wrong order."], "structure": {"cell": {"a": 4.805, "c": 16.368}, "sites": [["Ba", "4e", 0, 0, 0.3607], ["Ta", "2a", 0, 0, 0], ["Se", "4e", 0, 0, 0.1635], ["S", "4c", 0, 0.5, 0]], "relaxed_in": "r²SCAN+rVV10", "starting_structure": "a guess, made by putting other elements into another crystal's structure, and relaxing or resizing it with learned potentials"}, "values": {"filled_shells": {"Ba 5p": {"electrons_per_atom": 6.0, "centre_eV": -13.55, "lower_mark_eV": -14.3, "upper_mark_eV": -12.7}, "Ta 5d": {"electrons_per_atom": 3.9, "centre_eV": null, "lower_mark_eV": null, "upper_mark_eV": -0.4}, "Se 4p": {"electrons_per_atom": 5.1, "centre_eV": -2.71, "lower_mark_eV": -4.4, "upper_mark_eV": -1.7}, "S 3p": {"electrons_per_atom": 4.8, "centre_eV": -4.34, "lower_mark_eV": -6.4, "upper_mark_eV": -2.1}}, "states_at_the_fermi_level_per_eV_per_atom": 0.26, "mean_states_per_eV_per_atom_in_ranges_from_the_fermi_level": {"−1.5 to 0 eV": 0.098, "−0.3 to 0 eV": 0.33, "0 to 0.3 eV": 0.22, "0 to 1.5 eV": 0.38}, "shares_at_the_fermi_level_percent": {"Ta 5d": 65, "Se 4p": 13, "S 3p": 9, "Ba 5d": 8, "the rest": 5}, "states_at_the_fermi_level_per_eV_per_atom_of_its_element": {"Ba 5d": 0.074, "Ta 5d": 1.17, "Se 4p": 0.12, "S 3p": 0.079}}, "ground_state": {"method": "r²SCAN+rVV10", "program": "our DFT code", "energy_above_hull_meV_per_atom": 16, "magnetic_order": "antiferromagnetic"}, "notes_on_the_results": {"notes": ["Part of Ta 5d lies far down, among the s bands, which pull its lower mark down to −10.8 eV, and can pull its centre too, which comes out at −4.36 eV, so neither is given as a value.", "Within 1.5 eV of the Fermi level the density of states, per eV and atom and averaged over about 0.1 eV, is highest (0.53) at +1.40 eV. Within 1.5 eV of the Fermi level it is lowest (0.016) at −1.30 eV."]}, "run_times": {"this_property": ["Our DFT code, r²SCAN+rVV10 single point with density of states, 2 runs (14 atoms, 192 k-points, 784-point k-mesh for the density of states, spin-polarised): 72 to 79 s each on 16 vCPUs (AMD EPYC).", "Of these, the runs added for the analysis of the shells (methods run: r²SCAN+rVV10) used 19 vCPU-minutes.", "Of these, the runs added for the analysis of the Fermi level (methods run: r²SCAN+rVV10) used 21 vCPU-minutes.", "A calculation may also rest on runs that weren't added for it."]}}